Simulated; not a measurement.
{"formula": "Cs3ScSb2", "space_group": "Ibam", "property": "Bader charges", "method": {"name": "r²SCAN+rVV10, with Bader's analysis of the density", "program": "our DFT code", "known_error": "In our tests on over 100 crystals, our DFT code's and VASP's mean charges of an element differed by 0.01 e in the median, and by about 0.3 e at most, in perchlorates, where our DFT code's match a calculation with all the electrons."}, "notes": ["A Bader charge is not an oxidation state: in a salt it's usually smaller, and in an alloy it also counts how the atoms share the space.", "Our own script averages the atoms' charges, and gives any maximum of the density on a bond between two like atoms of a non-metal or metalloid to those atoms.", "The values leave out spin–orbit coupling.", "The remaining notes are on the crystal's structure and ground state.", "Without spin–orbit coupling, a narrow gap in r²SCAN+rVV10 of a compound of Sb, Te, Hg or Tl can be too wide as well as too narrow."], "values": {"mean_charges_e": {"Cs": 0.69, "Sc": 1.55, "Sb": -1.81}, "mean_basin_volumes_Å3": {"Cs": 43.4, "Sc": 14.3, "Sb": 62.4}}, "structure": {"cell": {"a": 8.991, "b": 16.559, "c": 7.503}, "sites": [["Cs", "4a", 0, 0, 0.25], ["Cs", "8j", 0.2254, 0.3207, 0], ["Sc", "4b", 0.5, 0, 0.25], ["Sb", "8j", 0.1771, 0.592, 0]], "relaxed_in": "r²SCAN+rVV10", "starting_structure": "a guess, made by putting other elements into another crystal's structure, and relaxing or resizing it with learned potentials"}, "ground_state": {"method": "r²SCAN+rVV10", "program": "our DFT code", "energy_above_hull_meV_per_atom": 0, "magnetic_order": "none"}, "notes_on_the_results": {"notes": ["The basins leave out 4% of the cell, where the density is under 0.001 electrons per bohr³."]}, "run_times": {"this_property": ["Our DFT code, r²SCAN+rVV10 single point with Bader charges (12 atoms, 75 k-points): 1.8 min on 4 vCPUs (Intel Xeon)."]}}